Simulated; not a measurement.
{"property": "nucleation of a metal on a surface: a small cluster, flat against heaped", "metal": "Al", "atoms": 3, "substrate": "bare rutile TiO₂(110)", "series": ["Al clusters on bare rutile TiO₂(110), by the number of atoms", "Clusters of 3 atoms on bare rutile TiO₂(110), by the metal", "Clusters of 3 Al atoms, by the substrate"], "slab": "The slab was cut from the bulk crystal, with 3 trilayers, of which the lowest is held. Its back has split water, which stands in for the crystal below. Its cell has 126 atoms. Binding on this face swings with the number of layers. The slab's highest filled level lies in its lower half, about 0.3 eV inside the upper half's gap.", "method": "Plane-wave PAW DFT, with a dipole correction, a 2×2 k-mesh and 0.03 eV of Gaussian smearing, from which the energies are extrapolated to none. r²SCAN+rVV10 (cutoff 570 eV) chose the structures. PBEsol (510 eV) and rev-vdW-DF2 (510 eV) relaxed those again wherever they give a value, with no wider search. All are on r²SCAN+rVV10's lattice. In the DFT code each final energy had a search for lower electronic states with collinear spins, which doesn't try every magnetic order. There is no spin–orbit, zero-point or thermal term, and no vibrations were calculated. The free atom is in each method's lowest state, which needn't be the real atom's.", "search": "The learned potentials PET-MAD-S v1.6.0 and PET-OMat-S v1.0.0 (with D3) and a third one relaxed 454 random, grown and altered starts, some of them as deep as the lone adatom, and any that split or came within 4.3 Å of its periodic image was dropped. r²SCAN+rVV10 at 450 eV on a 1×1 k-mesh shifted off Γ began to relax 29 of their low structures, and went on with 15, of which 6 had the full settings. A potential also chose some of the relaxations' steps, but every structure here ends on DFT's own forces (at most 0.06 eV/Å, or 0.08 in the other relaxed methods). The lone adatom was relaxed from a structure that another search had found.", "definitions": "A cluster is heaped if an atom sits on top of others, or stands over 1.2 Å above one and clearly further from the slab, so an upright one counts. Any other is called flat, and can be tilted, puckered or even three-dimensional. Either may be a saddle. One under which a bond of the slab has parted counts apart, as reacted. Reactions, alloying and defects weren't searched for. But for their difference, the energies are of the lower of flat and heaped, and a positive binding is a gain.", "known_errors": "This method missed our own marks against measurements. In r²SCAN+rVV10, dimers' binding on metals had a median error of 47% (0.09 eV; always guessing the measured median gives 34%), too strong in 6 of 14, with the right sign in 10 of 11 changes over 0.1 eV. Lone atoms' binding, nearly all on metals, had a median error of 26% (0.53 eV; always guessing the measured median gives 15%), too strong in 21 of 26, with the right sign in 48 of 62 changes over 0.1 eV. Whether the flat cluster of six is the lower gave the observed wetting in 50 of 59 pairs, and wrongly said 'wets' in 9 and 'does not wet' in 0, while guessing that metals alone are wetted gets 50. No nitride, silica or passivated face was among these. A search of twice the effort from another seed, on 25 random pairs of this sort, ended over 0.1 eV lower for 8 of 129 structures and as much higher for 1 (by at most 1.2 eV, or 11% of that one's binding against free atoms). It found 6 forms that the first hadn't, and missed 3. With a denser mesh (and a metal one layer thicker) or a wider sheet, the binding per atom of 12 clusters of four against free atoms moved by at most 0.09 eV (2%). Heaped less flat moved by at most 0.11 eV (10% of its mean size), but for one case whose new search missed the lowest heap, by 2.0 eV.", "doubts": ["Some of these results are doubtful; see the notes after them."], "energies_eV": {"heaped less flat, for the whole cluster (positive if flat is lower)": {"r²SCAN+rVV10": 2.87, "PBEsol": 2.98, "rev-vdW-DF2": 2.27}, "binding per atom, against lone adatoms": {"r²SCAN+rVV10": -0.27, "PBEsol": -0.44, "rev-vdW-DF2": -0.37}, "binding of the last atom, against a lone adatom": {"r²SCAN+rVV10": -0.72, "PBEsol": -1.0, "rev-vdW-DF2": -0.84}, "energy per atom over the bulk metal": {"r²SCAN+rVV10": -1.03, "PBEsol": -0.95, "rev-vdW-DF2": -0.94}, "binding per atom, against free atoms": {"r²SCAN+rVV10": 4.77, "PBEsol": 4.76, "rev-vdW-DF2": 4.29}}, "agreement_on_the_sign": {"heaped less flat, for the whole cluster (positive if flat is lower)": "all 3 methods agree", "binding per atom, against lone adatoms": "all 3 methods agree"}, "reacted_over_the_lowest_intact_in_r²SCAN+rVV10_eV": 1.75, "structures_in_r²SCAN+rVV10": {"surface_cell_ang": [[10.97, 0.0], [3.31, 10.46]], "flat": {"shape": "a line", "raised_atoms": 0, "distances_between_neighbours_ang": [2.88, 2.91], "each_atom's_nearest_in_the_slab_ang": ["O 1.81, O 1.82, O 1.86, O 1.86, O 2.00, O 2.03", "O 1.80, O 1.84, O 1.84, O 1.89, O 2.02, O 2.07", "O 1.80, O 1.83, O 1.85, O 1.88, O 1.98, O 2.05"], "heights_over_the_clean_slab's_highest_atom_but_H_ang": [-2.72, -2.74, -2.75], "largest_move_of_a_slab_atom_but_H_ang": 0.52, "bader_charge_e": 7.73, "atoms'_Hirshfeld_moments_muB": [0.0, 0.0, 0.0], "moment_of_the_cell_muB": 7.0, "work_function_eV": 4.73, "binding_within_the_cluster_lifted_off_and_frozen_eV": 3.15, "binding_of_that_frozen_cluster_to_the_slab_eV": 11.17, "distance_to_its_periodic_image_ang": 7.1, "atoms_from_its_middle_ang": ["Al -0.01 0.00 0.01", "Al 2.33 1.73 0.00", "Al -2.32 -1.73 -0.01"], "nearest_slab_atoms_ang": ["O 2.18 1.94 -1.78", "O -2.50 -1.52 -1.80", "O -0.17 0.25 -1.78", "O 0.30 -0.41 1.76", "O -2.06 -2.21 1.73", "O 2.62 3.50 0.39", "O 2.72 1.30 1.74", "O -4.12 -1.47 0.34", "O 0.46 1.78 0.29", "O -1.86 0.08 0.26", "O -2.48 -3.66 -0.43", "O -0.31 -1.94 -0.34", "O 4.26 1.28 -0.42", "O 1.97 -0.28 -0.34", "Ti -3.34 -0.56 2.10", "Ti 1.58 3.04 2.14", "Ti -0.88 1.24 2.19", "Ti 1.09 -1.49 -1.88", "Ti 3.48 0.31 -2.00", "Ti -1.37 -3.25 -2.03", "Ti -2.57 -4.19 1.40", "Ti 4.75 1.18 1.40", "Ti -4.53 -1.35 -1.83", "Ti -2.23 0.46 -1.92", "Ti -0.03 -2.52 1.60", "Ti 2.68 3.93 -1.86", "Ti 2.40 -0.71 1.59", "Ti 0.19 2.25 -1.94", "O 0.70 4.04 -1.62", "O -4.12 0.56 -1.63", "O -1.69 2.29 -1.73"]}, "heaped": {"shape": "planar", "raised_atoms": 1, "distances_between_neighbours_ang": [2.57, 2.58], "each_atom's_nearest_in_the_slab_ang": ["O 1.82, O 1.82, O 1.88", "O 1.82, O 1.82, O 1.88", "O 3.52"], "heights_over_the_clean_slab's_highest_atom_but_H_ang": [0.64, 0.64, 2.23], "largest_move_of_a_slab_atom_but_H_ang": 0.53, "bader_charge_e": 3.26, "atoms'_Hirshfeld_moments_muB": [0.1, 0.1, 0.9], "moment_of_the_cell_muB": 3.5, "work_function_eV": 4.48, "binding_within_the_cluster_lifted_off_and_frozen_eV": 3.66, "binding_of_that_frozen_cluster_to_the_slab_eV": 7.79, "distance_to_its_periodic_image_ang": 8.9, "atoms_from_its_middle_ang": ["Al 1.20 -1.64 -0.53", "Al -1.20 1.63 -0.53", "Al 0.00 0.00 1.06"], "nearest_slab_atoms_ang": ["O -2.91 1.73 -1.14", "O 0.77 -3.30 -1.14", "O 2.91 -1.73 -1.14", "O -0.78 3.30 -1.14", "O -0.73 1.00 -2.24", "O 0.74 -1.00 -2.24", "Ti 2.04 -2.79 -2.72", "Ti -2.04 2.79 -2.72", "Ti -1.25 -0.92 -2.59", "Ti 1.25 0.91 -2.60"]}, "reacted": {"shape": "planar", "distances_between_neighbours_ang": [2.52, 3.36], "each_atom's_nearest_in_the_slab_ang": ["O 1.79, O 1.81, O 1.82", "O 1.78, O 1.86, O 1.87", "O 1.79, O 1.81, O 1.86"], "heights_over_the_clean_slab's_highest_atom_but_H_ang": [-0.01, 0.06, 0.74], "slab_bonds_parted": {"O–Ti": 2}, "largest_move_of_a_slab_atom_but_H_ang": 2.1, "atoms'_Hirshfeld_moments_muB": [0.0, 0.0, -0.8], "moment_of_the_cell_muB": -2.5, "work_function_eV": 4.16, "distance_to_its_periodic_image_ang": 7.6, "atoms_from_its_middle_ang": ["Al 0.29 0.39 -0.27", "Al -1.20 2.43 -0.20", "Al 0.91 -2.82 0.48"], "nearest_slab_atoms_ang": ["O -2.22 3.89 -0.11", "O 1.59 1.24 -1.15", "O -0.74 -2.93 -0.20", "O 1.25 -1.13 -0.07", "O -0.87 -0.51 -1.36", "O 1.48 -3.53 -1.14", "O -2.32 1.71 -1.50", "O -0.12 3.30 -1.47", "Ti 0.18 -1.99 -1.89", "Ti -1.32 2.66 -3.01", "Ti -1.17 5.13 -1.27", "Ti -3.75 3.32 -1.31", "Ti 2.88 -0.25 -1.46", "O 1.56 -1.20 -2.79", "O -2.43 4.20 -2.70"]}}, "lone_adatom": {"binding_against_the_free_atom_eV": {"r²SCAN+rVV10": 5.04, "PBEsol": 5.2, "rev-vdW-DF2": 4.66}, "in_r²SCAN+rVV10": {"each_atom's_nearest_in_the_slab_ang": ["O 1.78, O 1.81, O 1.85, O 1.86, O 2.04"], "heights_over_the_clean_slab's_highest_atom_but_H_ang": [-2.83], "largest_move_of_a_slab_atom_but_H_ang": 0.32, "bader_charge_e": 2.58, "atoms'_Hirshfeld_moments_muB": [0.0], "moment_of_the_cell_muB": 2.0, "work_function_eV": 5.0}}, "free_atom's_unpaired_electrons": {"r²SCAN+rVV10": 1.0, "PBEsol": 1.0, "rev-vdW-DF2": 1.0, "HSE06+D3(BJ)": 1.0}, "bulk_metal_cohesive_energy_eV": {"r²SCAN+rVV10": 3.74, "PBEsol": 3.81, "rev-vdW-DF2": 3.35}, "clean_slab_in_r²SCAN+rVV10": {"band_edges_from_the_vacuum_on_a_2x2_mesh_through_Gamma_eV": [-7.53, -5.3]}, "other_runs": "Those of the lone adatom, the clean slab and the other references are in this pair's record of two atoms, and each smaller cluster's in its own.", "notes_on_the_results": {"doubts": ["The lone adatom lies 2.8 Å below the slab's highest atom but H, and so in the surface or a hollow of it.", "An atom of the flat cluster of 2 lies 2.8 Å below the slab's highest atom but H, and so in the surface or a hollow of it.", "An atom of the flat cluster lies 2.8 Å below the slab's highest atom but H, and so in the surface or a hollow of it.", "The cluster that the energies use lies wholly beneath the slab's top layer, so they say nothing of how the metal binds to this surface or wets it.", "The flat cluster lies down in the surface or beneath it, and the heaped one higher, so heaped less flat compares two places, and isn't a preference of shape.", "The lone adatom is only metastable. A separate search found one that stretches or opens a bond of the surface, and is more strongly bound by 0.28 eV in r²SCAN+rVV10 (5% of its binding).", "The program questioned the state or energy of the lone adatom in PBEsol (unconfirmed_state), the lone adatom in rev-vdW-DF2 (unconfirmed_state), the lone adatom in HSE06+D3(BJ) (unconfirmed_state) and the heaped cluster of 2 in HSE06+D3(BJ) (changed_filling, excitonic_instability)."]}, "run_times": ["relaxations with a learned potential, and not DFT, 4 runs (129 atoms): 2 to 30 s each on one shared H100.", "search for a cluster's structures on the learned potential PET-MAD-S v1.6.0 (129 atoms): 661 s on 8 vCPUs (Intel Xeon).", "search for a cluster's structures on the learned potential PET-OMat-S v1.0.0 (129 atoms): 1,035 s on 8 vCPUs (AMD EPYC).", "r²SCAN+rVV10 points of a first look at a cluster, in the DFT code, 15 runs (129 atoms): 180 to 718 s each on 8 vCPUs (AMD EPYC, AMD EPYC 9755, Intel Xeon).", "r²SCAN+rVV10 points of a first look at a cluster (first steps chosen on PET-MAD-S v1.6.0, corrected to them), in the DFT code, 2 runs (129 atoms): 204 to 340 s each on 8 vCPUs (AMD EPYC).", "r²SCAN+rVV10 points of a first look at a cluster (first steps chosen on PET-OMat-S v1.0.0, corrected to them), in the DFT code, 4 runs (129 atoms): 206 to 323 s each on 8 vCPUs (AMD EPYC, AMD EPYC 9755, Intel Xeon).", "r²SCAN+rVV10 points that relax a cluster (first steps chosen on PET-OMat-S v1.0.0, corrected to them), in the DFT code, 2 runs (129 atoms): 217 to 612 s each on 8 vCPUs (AMD EPYC, Intel Xeon).", "r²SCAN+rVV10 points that relax a cluster, in the DFT code, 6 runs (129 atoms): 544 to 1,962 s each on 8 vCPUs (AMD EPYC).", "r²SCAN+rVV10 points that relax a cluster (first steps chosen on PET-MAD-S v1.6.0, corrected to them), in the DFT code (129 atoms): 424 s on 8 vCPUs (Intel Xeon).", "r²SCAN+rVV10 points that relax a cluster, with the search for lower states, in the DFT code, 4 runs (129 atoms): 1,945 to 3,675 s each on 16 vCPUs (AMD EPYC, Intel Xeon).", "r²SCAN+rVV10 points that relax a cluster, with the search for lower states (first steps chosen on PET-OMat-S v1.0.0, corrected to them), in the DFT code (129 atoms): 2,822 s on 16 vCPUs (Intel Xeon).", "search for a cluster's structures at the lone adatom's depth, on the learned potential PET-MAD-S v1.6.0, 2 runs (129 atoms): 165 to 236 s each on 16 vCPUs (AMD EPYC).", "search for a cluster's structures at the lone adatom's depth, on the learned potential PET-OMat-S v1.0.0, 2 runs (129 atoms): 138 to 198 s each on 16 vCPUs (AMD EPYC, Intel Xeon).", "r²SCAN+rVV10 points of a first look at a cluster (first steps chosen on PET-MAD-S v1.6.0, corrected to them), in the DFT code, 3 runs (129 atoms): 29 to 40 s each on one H100.", "r²SCAN+rVV10 points of a first look at a cluster (first steps chosen on PET-OMat-S v1.0.0, corrected to them), in the DFT code, 5 runs (129 atoms): 20 to 50 s each on one H100.", "r²SCAN+rVV10 points that relax a cluster (first steps chosen on PET-OMat-S v1.0.0, corrected to them), in the DFT code, 4 runs (129 atoms): 38 to 65 s each on one H100.", "r²SCAN+rVV10 points that relax a cluster (first steps chosen on PET-MAD-S v1.6.0, corrected to them), in the DFT code, 2 runs (129 atoms): 58 to 80 s each on one H100.", "r²SCAN+rVV10 points that relax a cluster, with the search for lower states (first steps chosen on PET-OMat-S v1.0.0, corrected to them), in the DFT code (129 atoms): 66 s on one H100.", "r²SCAN+rVV10 points that relax a cluster, with the search for lower states (first steps chosen on PET-MAD-S v1.6.0, corrected to them), in the DFT code (129 atoms): 70 s on one H100.", "PBEsol points that relax a cluster, with the search for lower states (first steps chosen on PET-OMat-S v1.0.0, corrected to them), in the DFT code (129 atoms): 59 s on one H100.", "rev-vdW-DF2 points that relax a cluster, with the search for lower states (first steps chosen on PET-OMat-S v1.0.0, corrected to them), in the DFT code (129 atoms): 56 s on one H100.", "r²SCAN+rVV10 single points of a cluster lifted off its slab, with the search for lower states, in the DFT code (3 atoms): 17 s on one H100.", "PBEsol points that relax a cluster, with the search for lower states (first steps chosen on PET-OMat-S v1.0.0, corrected to them), in the DFT code (129 atoms): 5,933 s on 16 vCPUs (Intel Xeon).", "rev-vdW-DF2 points that relax a cluster, with the search for lower states (first steps chosen on PET-OMat-S v1.0.0, corrected to them), in the DFT code (129 atoms): 633 s on 16 vCPUs (Intel Xeon).", "r²SCAN+rVV10 single points of a cluster lifted off its slab, with the search for lower states, in the DFT code (3 atoms): 336 s on 8 vCPUs (Intel Xeon)."]}